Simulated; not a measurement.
{"formula": "NbWMo4", "space_group": "Cmmm", "property": "plasma frequency and Fermi velocity", "method": {"name": "r²SCAN", "program": "The DFT code and BoltzTraP2 26.3.1", "known_error": "In our tests on 28 metals, its plasma frequencies missed the measured ones by 13% in the median and were mostly too high, most of all in the magnets Fe and FeSn, at 1.7 and 2.6 times the measured."}, "notes": ["BoltzTraP2 interpolated the bands from 2360 irreducible k-points. The sums over the Fermi surface are at 300 K, without spin–orbit coupling. The plasma frequency is Drude's, unscreened. All electrons are taken to have one mean free path λ, which isn't calculated. Correlations that make electrons heavier are left out."], "caution": "The crystal's structure or ground state is in some doubt; see the notes after the results.", "structure": {"cell": {"a": 4.489, "b": 9.53, "c": 4.492}, "sites": [["Nb", "2a", 0, 0, 0], ["W", "2c", 0.5, 0, 0.5], ["Mo", "4i", 0, 0.3315, 0], ["Mo", "4j", 0, 0.1683, 0.5]], "relaxed_in": "r²SCAN", "starting_structure": "a guess, made by putting other elements into another crystal's structure, and relaxing or resizing it with learned potentials"}, "values": {"plasma_frequency_eV": 7.05, "rms_fermi_velocity_1e5_m_per_s": 8.13, "resistivity_times_mean_free_path_1e-16_ohm_m2": 8.59, "lowest_plasma_frequency_eV": 6.94, "highest_plasma_frequency_eV": 7.24, "resistivity_times_mean_free_path_along_best_axis_1e-16_ohm_m2": 8.26, "resistivity_times_mean_free_path_along_worst_axis_1e-16_ohm_m2": 9.17}, "ground_state": {"method": "r²SCAN", "program": "dft", "energy_above_hull_meV_per_atom": 0, "magnetic_order": "none"}, "notes_on_the_results": {"notes": ["The plasma frequency is 7.24 eV along a, 6.97 along c and 6.94 along b, with a root mean square of 7.05. On their own k-mesh, these sums have 0.46 states per eV and atom at the Fermi level.", "The resistivity times λ is 8.26 × 10⁻¹⁶ Ω m² along b, 8.40 along a and 9.17 along c, with a harmonic mean of 8.59.", "The remaining notes are on the crystal's structure and ground state.", "Learned potentials relaxed some other structures of this formula and put them higher, and DFT didn't calculate them, so one may still be lower."]}, "run_times": {"this_property": ["r²SCAN single point with band energies, 4 runs (6 atoms, 480 k-points): from 19 s (bands at 150 k-points) to 32 s (bands at 320 k-points) on 4 vCPUs (AMD EPYC), summing to 1.7 min.", "r²SCAN single point with band energies, 4 runs (6 atoms, 480 k-points): from 9 s (bands at 360 k-points) to 14 s (bands at 1,180 k-points) on 16 vCPUs (AMD EPYC), summing to 46 s.", "BoltzTraP2, band interpolation and Boltzmann transport, 4 runs (6 atoms): from 12 s (6 bands, 150 irreducible k-points) to 46 s (8 bands, 2,360 irreducible k-points) on 4 vCPUs (AMD EPYC), summing to 88 s.", "Together these used 25 vCPU-minutes."]}}